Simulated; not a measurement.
{"series": "Core-level shifts of the host's atoms around an interstitial guest next to an interstitial C in 4H-SiC", "what_changes": "the guest and the charge, and with them at times the shape or the kind of site", "about": "These values are gathered from the members' own records, and the series may have further members that aren't given here. A pair of members is compared in the methods that have both. The methods disagree on it if two put it in opposite orders, each by more than any stated margin, and it's otherwise too close to tell if one is within that margin. Signs are counted likewise. A percentage is null where the mean size is within the margin. Agreement between methods doesn't show that they're right.", "quantities": [{"quantity": "the C 1s shift of any C that is bonded to H, or else of the defect's own C, or else of the one whose bonds it changes most, or if our count of bonds finds none, of the one within 5.5 Å that has the largest initial-state shift, against its own site in the perfect crystal (or, if it's on none, the mean of the sites), in eV", "methods_and_checks": ["Each is a ΔSCF shift in VASP, with a whole core hole, on r²SCAN's structure in a cell of 160 sites, and is positive for a higher binding energy. A small v is a vacancy. This method missed its lab check: r²SCAN's shifts of hosts' atoms were a mean 56% off those measured for the same bonds at surfaces, at interfaces and in films, mostly too large at charged defects and too small at neutral ones, and its shifts of guests were 89% off. That of Si–H in silicon had the wrong sign, and no metal's line was checked."], "members": [{"member": "C_i–F_i(-3)", "note": "The C is part of the defect itself, on no site of C's own or sharing one, and has 1 C at 1.49 Å and 4 Si at 1.71 to 2.18 Å.", "r²SCAN": -3.07, "HSE06": -3.17, "PBEsol": -2.83}, {"member": "C_i–H_i(+1)", "note": "The C is part of the defect itself, on no site of C's own or sharing one, and has 1 H at 1.09 Å, 1 C at 1.34 Å and 2 Si at 1.86 Å. The site of C that holds C and C is of kind 1 of 2, which has 4 Si at 1.88 to 1.90 Å in the perfect crystal.", "r²SCAN": 1.34, "HSE06": 1.35, "PBEsol": 1.18}, {"member": "C_i–H_i(-1)", "note": "The C is part of the defect itself, on no site of C's own or sharing one, and has 1 H at 1.09 Å, 1 C at 1.47 Å and 2 Si at 1.72 to 1.84 Å. The site of C that holds C and C is of kind 1 of 2, which has 4 Si at 1.88 to 1.90 Å in the perfect crystal.", "r²SCAN": -1.08, "HSE06": -1.16, "PBEsol": -1.01}, {"member": "C_i–N_i(+1)", "note": "The C is part of the defect itself, on no site of C's own or sharing one, and has 2 C at 1.34 to 1.42 Å and 1 Si at 1.71 Å. The site of Si that holds C and Si is of kind 2 of 2, which has 4 C at 1.89 to 1.90 Å in the perfect crystal. The site of C that holds C and N is of kind 1 of 2, which has 4 Si at 1.88 to 1.90 Å in the perfect crystal.", "r²SCAN": 0.8, "HSE06": 0.8, "PBEsol": 0.72}, {"member": "C_i–N_i(-1)", "note": "The C is part of the defect itself, on no site of C's own or sharing one, and has 2 C at 1.52 to 1.56 Å and 2 Si at 1.72 to 1.97 Å. The site of C that holds C and N is of kind 2 of 2, which has 4 Si at 1.89 Å in the perfect crystal.", "r²SCAN": -1.08, "HSE06": -1.14, "PBEsol": -0.94}, {"member": "C_i–O_i(+2)", "note": "The C is part of the defect itself, on no site of C's own or sharing one, and has 2 C at 1.39 to 1.43 Å and 1 Si at 1.75 Å. The site of C that holds C and O is of kind 1 of 2, which has 4 Si at 1.88 to 1.90 Å in the perfect crystal. With the hole the lowest empty level lies only 0.20 eV in PBEsol above the highest filled one, at this k-point, and the far atoms feel only part of the charge that they do of a hole in the perfect crystal (63% in PBEsol). So some charge may have fallen towards that hole, or another final state may lie close by, and this shift is less sure.", "r²SCAN": 2.25, "HSE06": 2.54, "PBEsol": 2.0}, {"member": "C_i–O_i(-2)", "note": "The C is part of the defect itself, on no site of C's own or sharing one, and has 1 O at 1.44 Å, 1 C at 1.47 Å and 2 Si at 1.74 to 1.88 Å. The site of C that holds C and C is of kind 1 of 2, which has 4 Si at 1.88 to 1.90 Å in the perfect crystal.", "r²SCAN": -0.07, "HSE06": -0.13, "PBEsol": 0.01}, {"member": "C_i–O_i(0)", "note": "The C is part of the defect itself, on no site of C's own or sharing one, and has 2 C at 1.52 to 1.53 Å and 2 Si at 1.72 to 2.01 Å. The site of C that holds C and O is of kind 1 of 2, which has 4 Si at 1.88 to 1.90 Å in the perfect crystal. Another C's initial-state shift in r²SCAN is the other way, +1.78 eV against this one's -0.33.", "r²SCAN": -0.39, "HSE06": -0.45, "PBEsol": -0.29}], "agreement": {"margin": 0.1, "all methods": {"on_each_member's_sign": {"agree": 7, "disagree": 0, "too_close_to_tell": 1}, "on_each_pair's_order": {"agree": 27, "disagree": 0, "too_close_to_tell": 1}}, "HSE06 against r²SCAN": {"on_each_member's_sign": {"agree": 7, "disagree": 0, "too_close_to_tell": 1}, "on_each_pair's_order": {"agree": 27, "disagree": 0, "too_close_to_tell": 1}, "mean_difference": -0.0075, "mean_absolute_difference_as_percent_of_the_mean_size": 6.5, "mean_absolute_difference_in_changes_between_members_as_percent_of_their_mean_size": 6.1}, "PBEsol against r²SCAN": {"on_each_member's_sign": {"agree": 7, "disagree": 0, "too_close_to_tell": 1}, "on_each_pair's_order": {"agree": 27, "disagree": 0, "too_close_to_tell": 1}, "mean_difference": 0.0175, "mean_absolute_difference_as_percent_of_the_mean_size": 11.1, "mean_absolute_difference_in_changes_between_members_as_percent_of_their_mean_size": 9.9}}}, {"quantity": "the Si 2p shift of the defect's own Si, or else of the one whose bonds it changes most, or if our count of bonds finds none, of the one within 5.5 Å that has the largest initial-state shift, against its own site in the perfect crystal (or, if it's on none, the mean of the sites), in eV", "methods_and_checks": ["Each is a ΔSCF shift in VASP, with a whole core hole, on r²SCAN's structure in a cell of 160 sites, and is positive for a higher binding energy. A small v is a vacancy. This method missed its lab check: r²SCAN's shifts of hosts' atoms were a mean 56% off those measured for the same bonds at surfaces, at interfaces and in films, mostly too large at charged defects and too small at neutral ones, and its shifts of guests were 89% off. That of Si–H in silicon had the wrong sign, and no metal's line was checked. In our tests on a few gas molecules, the frozen core of this PAW file for Si made Si 2p shifts about 10% larger than all-electron ΔSCF's in PySCF with bonds to F or Cl, and about 20% with bonds to O."], "members": [{"member": "C_i–F_i(-3)", "note": "The Si is on or near a site of its own, 2.0 Å from the nearest part of the defect, and has 5 C at 1.82 to 1.98 Å.", "r²SCAN": -1.44, "HSE06": -1.46, "PBEsol": -1.38}, {"member": "C_i–H_i(+1)", "note": "The Si is on or near a site of its own, 1.9 Å from the nearest part of the defect, and has 4 C at 1.83 to 1.87 Å. It was chosen for its initial-state shift. The site of C that holds C and C is of kind 1 of 2, which has 4 Si at 1.88 to 1.90 Å in the perfect crystal.", "r²SCAN": 0.6, "HSE06": 0.64, "PBEsol": 0.58}, {"member": "C_i–H_i(-1)", "note": "The Si is on or near a site of its own, 1.8 Å from the nearest part of the defect, and has 5 C at 1.84 to 1.94 Å. The site of C that holds C and C is of kind 1 of 2, which has 4 Si at 1.88 to 1.90 Å in the perfect crystal.", "r²SCAN": -0.67, "HSE06": -0.68, "PBEsol": -0.63}, {"member": "C_i–N_i(+1)", "note": "The Si is on or near a site of its own, 1.8 Å from the nearest part of the defect, and has 1 N at 1.82 Å and 3 C at 1.85 to 1.87 Å. The site of Si that holds C and Si is of kind 2 of 2, which has 4 C at 1.89 to 1.90 Å in the perfect crystal. The site of C that holds C and N is of kind 1 of 2, which has 4 Si at 1.88 to 1.90 Å in the perfect crystal.", "r²SCAN": 0.93, "HSE06": 0.94, "PBEsol": 0.88}, {"member": "C_i–N_i(-1)", "note": "The Si is on or near a site of its own, 1.7 Å from the nearest part of the defect, and has 1 N at 1.71 Å and 3 C at 1.72 to 1.83 Å. The site of C that holds C and N is of kind 2 of 2, which has 4 Si at 1.89 Å in the perfect crystal.", "r²SCAN": -1.23, "HSE06": -1.27, "PBEsol": -1.18}, {"member": "C_i–O_i(+2)", "note": "The Si is on or near a site of its own, 1.7 Å from the nearest part of the defect, and has 1 O at 1.67 Å and 3 C at 1.83 to 1.87 Å. The site of C that holds C and O is of kind 1 of 2, which has 4 Si at 1.88 to 1.90 Å in the perfect crystal.", "r²SCAN": 1.45, "HSE06": 1.47, "PBEsol": 1.37}, {"member": "C_i–O_i(-2)", "note": "The Si is on or near a site of its own, 1.9 Å from the nearest part of the defect, and has 1 O at 1.86 Å and 5 C at 1.86 to 2.36 Å. The site of C that holds C and C is of kind 1 of 2, which has 4 Si at 1.88 to 1.90 Å in the perfect crystal.", "r²SCAN": -1.03, "HSE06": -1.05, "PBEsol": -1.0}, {"member": "C_i–O_i(0)", "note": "The Si is on or near a site of its own, 1.7 Å from the nearest part of the defect, and has 1 O at 1.66 Å and 3 C at 1.84 to 1.86 Å. The site of C that holds C and O is of kind 1 of 2, which has 4 Si at 1.88 to 1.90 Å in the perfect crystal.", "r²SCAN": 0.72, "HSE06": 0.74, "PBEsol": 0.66}], "agreement": {"margin": 0.1, "all methods": {"on_each_member's_sign": {"agree": 8, "disagree": 0}, "on_each_pair's_order": {"agree": 27, "disagree": 0, "too_close_to_tell": 1}}, "HSE06 against r²SCAN": {"on_each_member's_sign": {"agree": 8, "disagree": 0}, "on_each_pair's_order": {"agree": 27, "disagree": 0, "too_close_to_tell": 1}, "mean_difference": 0.0, "mean_absolute_difference_as_percent_of_the_mean_size": 2.2, "mean_absolute_difference_in_changes_between_members_as_percent_of_their_mean_size": 2.4}, "PBEsol against r²SCAN": {"on_each_member's_sign": {"agree": 8, "disagree": 0}, "on_each_pair's_order": {"agree": 27, "disagree": 0, "too_close_to_tell": 1}, "mean_difference": -0.00375, "mean_absolute_difference_as_percent_of_the_mean_size": 4.8, "mean_absolute_difference_in_changes_between_members_as_percent_of_their_mean_size": 4.9}}}]}